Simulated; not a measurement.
{"material": "P6₃/mmc AuSn(0001) on F-43m InAs(111)A", "family": "metals on semiconductors and insulators", "design": {"substrate": "InAs", "film": "AuSn", "fit": 1}, "method": "One abrupt interface between two stoichiometric slabs in vacuum, at 0 K, with the film strained to the substrate. Indices are on the axes of each space group's standard setting. Each crystal was relaxed beforehand in r²SCAN+rVV10 in VASP. The learned potential PET-MAD ranked its faces and endings, and with D3 chose the arrangement, and but for magnetic metals and some other magnets set the film's thinning and inner displacements and each slab's far face, which DFT holds as they are. r²SCAN+rVV10 in our DFT code (PAW, 480 eV, dipole correction) relaxed up to 6 Å on each side of the interface, and the same atoms of each slab alone, for up to three pairs of endings. The values are those of the pair with the highest work of separation less the cost of its two cuts, which is the potential's less what the bare slabs gain in DFT. That pair's bare film is then compared, by its shape, with a table, made once beforehand, of the substrates that this library's calculations relaxed for the same cut of its face. Here the most like of them lies clearly above the lowest in a cell that tiles this one, of those with no more paired anions. So the film is also started from that lowest slab, strained to fit, and relaxed and run in the same way as the search's. It ends 0.75 J/m² lower, so the work of separation, the film's bare levels and the dipole are that film's. Band edges are those of the unstrained bulk crystals in HSE06, plus any spin–orbit shift, lined up by the atoms' potentials in each slab's middle, and followed to the interface along any field there. The spin–orbit shifts of InAs are HSE06's own, on that build. They're how far the whole zone's edges move, against the mean potential, when the coupling is turned on.", "check_against_measurements": {"summary": "The barriers were compared with published measurements on 249 pairs, whatever face was measured and with a pair's two barriers related by its measured gap, and were 0.45 eV off for electrons and 0.53 for holes (root mean square), with the largest misses on wide gaps. Their differences between two substrates under one metal beat predicting none, though for electrons only narrowly without the gaps of over 5 eV, but those between two metals on one substrate didn't: they were 0.44 eV off against 0.38, though 70% of those measured at 0.2 eV or more had the right sign. The works were compared with those of 62 pairs, mostly from liquid drops on ceramics or glass and then raised by 28% (the median by which the solid metals' calculated surface energies exceed their liquids' measured surface tensions), and were 0.76 J/m² too high on average, most of all on nitrides, SiC and diamond, and their differences were worse than predicting none (1.04 against 0.54 J/m²). The dipole is unchecked. Where two metals' barriers were calculated to differ by 0.65 eV or more, the measured difference was typically a third of that, so a ranking of metals is the calculation's, and may not hold in real contacts. The 25 electron barriers that were calculated at 0.6 eV or less, with 1.5 eV or more for holes, were 0.5 eV too low on average. About a fifth of the library was added after this comparison: most of its magnets, ordered alloys and semimetals, every crystal of over 24 atoms, and those with Pr, Nd or a noble gas. Eleven electron barriers with those metals, seven of them Cr's, were then 0.77 eV off, or 0.43 without Cr on BN, which was 2.2 eV too low. Three more were stopped unfinished.", "properties": {"electron barrier": {"bar": "missed, with an error in a change of substrate of 0.63 eV, against a bar of 0.40 and 1.31 for predicting no change", "least_change_taken_as_resolved": "0.65 eV"}, "hole barrier": {"bar": "missed, with an error in a change of substrate of 0.80 eV, against a bar of 0.40 and 1.71 for predicting no change", "least_change_taken_as_resolved": "0.8 eV"}}, "failed": {"a barrier's change between two metals on one substrate": "an error of 0.44 eV, against a bar of 0.40 and 0.38 for predicting no change", "work of separation": "an error in a change of 1.04 J/m², against a bar of 0.45 and 0.54 for predicting no change"}}, "known_limit": "Against measurements of liquid metals on crystals with a gap, this method's works of separation did worse than predicting no change. They are those of ideal, clean faces, and can be many times the measured ones, above all on diamond, SiC and nitrides. Our DFT code often warns that a k-mesh, which is shifted off Γ, lacks the crystal's symmetry. For 107 bulk crystals with that warning, the HSE06 gaps were within 0.1 eV of VASP's. Its effect on the slabs is untested.", "warnings": ["Nothing tests how far the two crystals would react in time, or whether this interface could be grown. Other faces, endings or oxygen contents can give very different values."], "caution": "Some of these results are doubtful; see the notes after them.", "substrate": {"formula": "InAs", "space_group": "F-43m", "lattice_lengths_A": [6.088, 6.088, 6.088], "face": "(111)A", "cells_in_the_ending": 4, "outer_planes_before_relaxing": "As, In₄ at 2.6 Å", "on_the_relaxed_bare_face": "each element's outermost atom lies at a depth of 0.0 Å for As and 1.7 Å for In", "hse06_gap_eV": 0.27, "r2scan_rvv10_gap_without_spin_orbit_coupling_eV": 0.12, "spin_orbit_coupling_included": true, "bare_ionisation_energy_eV": 5.21, "bare_electron_affinity_eV": 4.93}, "film": {"formula": "AuSn", "space_group": "P6_3/mmc", "lattice_lengths_A": [4.334, 4.334, 5.586], "face": "(0001)", "cells_in_the_ending": 1, "outer_planes_before_relaxing": "Au, Sn at 1.4 Å, Au at 2.8 Å", "on_the_relaxed_bare_face": "each element's outermost atom lies at a depth of 0.0 Å for Sn and 0.9 Å for Au", "note": "The lattice lengths are the unstrained crystal's, and the bare levels the strained film's.", "bare_work_function_eV": 4.05}, "fit": "4 cells of AuSn(0001) on 4 of InAs(111)A, with [1-210] along [10-1], in 64.2 Å² and 96 atoms; the film is strained by −0.7% and −0.7% in the plane and +0.9% along its normal", "values": {"electron_barrier_eV": 0.06, "hole_barrier_eV": 0.22, "work_of_separation_J_per_m2": 1.09, "shortest_distance_across_A": 2.55, "interface_dipole_eV": -0.94}, "standard_errors": {"electron_barrier_eV": 0.2, "hole_barrier_eV": 0.2, "interface_dipole_eV": 0.2}, "definitions": {"electron_barrier_eV": "The substrate's conduction edge less the Fermi level.", "hole_barrier_eV": "The Fermi level less the substrate's valence edge.", "work_of_separation_J_per_m2": "The energy to part the interface into two relaxed slabs, with the film still strained.", "shortest_distance_across_A": "The shortest distance between an atom of the substrate and one of the film.", "interface_dipole_eV": "How far joining raises the film's levels against the substrate's, from where a common vacuum level puts them.", "standard_errors": "Rough allowances for tied endings, a field in a slab, charge in r²SCAN's bands or a semimetal's gap on the k-mesh. They aren't statistical, and leave out the method's own error."}, "search": ["the learned potential PET-MAD, with D3's dispersion, relaxed 64 placings of 4 pairs of endings, and has a work of separation of 1.85 J/m² for this one, against its own bare slabs", "InAs(111)A is made neutral by a partly filled outer plane, and ends, before relaxing and in 4 cells of its face, in As, In₄ at 2.6 Å", "AuSn ends, before relaxing and in one cell of its face, in Au, Sn at 1.4 Å, Au at 2.8 Å"], "other_endings": ["with InAs ending in In₃, As₄ at 0.9 Å, the search's own cells rank 0.29 J/m² behind in the same DFT, and that pair was taken no further", "with AuSn ending in Sn, Au at 1.4 Å, Sn at 2.8 Å, the search's own cells rank 0.73 J/m² behind in the same DFT, and that pair was taken no further"], "bonding": "shortest distance across 2.55 Å (Au–As, the film's atom first); contacts within 1.17 times their covalent radii and 0.7 Å of both atoms' shortest: Au–As 4.7 per nm² at 2.55 Å, Au–In 6.2 per nm² at 2.64–2.74 Å", "structure": {"cell_A": [[8.609, 0.0, 0.0], [-4.305, 7.456, 0.0], [0.0, 0.0, 51.2]], "symbols": "As As As In In In In As As As As In In In In As As As As In In In In As As As As In In In In As As As As In In In In As As As As In In In In As As As As In In In In As Sn Au Sn Au Sn Au Sn Au Sn Au Sn Au Sn Au Sn Au Sn Au Sn Au Sn Au Sn Au Sn Au Sn Au Sn Au Sn Au Sn Au Sn Au Sn Au Sn Au", "substrate_atoms": 56, "positions_from_the_learned_potential_A": [[2.1, 6.25, 6.86], [4.31, 2.42, 6.87], [-2.09, 6.24, 6.86], [4.31, 6.98, 8.03], [6.05, 3.96, 8.03], [0.0, 7.45, 8.03], [2.57, 3.97, 8.04], [0.0, 0.02, 10.62], [-2.14, 3.71, 10.63], [0.0, 7.45, 10.66], [2.14, 3.71, 10.63], [2.17, 1.23, 11.51], [-0.0, 4.98, 11.51], [6.44, 1.23, 11.51], [4.3, 4.97, 11.52], [2.15, 1.24, 14.15], [-0.0, 4.97, 14.15], [6.46, 1.24, 14.15], [4.3, 4.97, 14.15], [4.3, 2.49, 15.03], [2.15, 6.21, 15.03], [0.0, 2.49, 15.03], [-2.15, 6.21, 15.03], [4.3, 2.49, 17.66], [2.15, 6.21, 17.66], [0.0, 2.49, 17.66], [-2.15, 6.21, 17.66], [-2.15, 3.73, 18.54], [4.3, 7.46, 18.54], [2.15, 3.73, 18.54], [-0.0, 7.46, 18.54], [-2.15, 3.73, 21.18], [4.3, 7.46, 21.18], [2.15, 3.73, 21.18], [-0.0, 7.46, 21.18], [0.0, 4.97, 22.06], [2.15, 1.24, 22.06], [4.3, 4.97, 22.06], [6.46, 1.24, 22.06], [0.0, 4.97, 24.69], [2.15, 1.24, 24.69], [4.3, 4.97, 24.69], [6.46, 1.24, 24.69], [2.15, 6.21, 25.58], [4.31, 2.49, 25.56], [-2.15, 6.21, 25.56], [-0.01, 2.49, 25.56], [2.14, 6.21, 28.22], [4.34, 2.52, 28.18], [-2.15, 6.16, 28.18], [-0.05, 2.51, 28.18], [0.02, 0.02, 29.04], [6.46, 3.73, 29.22], [4.27, 0.02, 29.04], [2.15, 3.7, 29.04], [2.15, 1.24, 30.94], [-0.0, 2.49, 44.34], [-2.15, 3.73, 43.11], [0.0, 4.98, 41.66], [-2.15, 3.74, 40.22], [0.0, 2.5, 38.8], [-2.15, 3.74, 37.39], [0.03, 4.99, 36.0], [-2.14, 3.73, 34.66], [-0.01, 2.5, 33.28], [-2.15, 3.73, 31.87], [2.15, 6.22, 44.34], [4.3, 0.01, 43.11], [6.46, 1.25, 41.66], [4.31, 0.01, 40.22], [2.16, 6.22, 38.8], [4.31, 0.01, 37.39], [6.46, 1.22, 36.0], [0.09, 7.41, 34.57], [2.15, 6.22, 32.45], [4.23, 0.05, 31.78], [4.3, 2.49, 44.34], [2.15, 3.73, 43.11], [4.31, 4.98, 41.66], [2.15, 3.74, 40.22], [4.31, 2.5, 38.8], [2.16, 3.74, 37.39], [4.29, 4.99, 36.0], [2.16, 3.84, 34.57], [4.33, 2.5, 33.28], [2.15, 3.64, 31.77], [-2.15, 6.22, 44.34], [-0.0, 0.01, 43.11], [2.15, 1.25, 41.66], [0.0, 0.01, 40.22], [-2.15, 6.22, 38.8], [0.0, 0.01, 37.39], [2.16, 1.25, 35.97], [4.22, 7.41, 34.57], [-2.15, 6.19, 33.28], [0.08, 0.04, 31.77]], "relaxed_positions_A": [[2.1, 6.25, 6.86], [4.31, 2.42, 6.87], [-2.09, 6.24, 6.86], [4.31, 6.98, 8.03], [6.05, 3.96, 8.03], [0.0, 7.45, 8.03], [2.57, 3.97, 8.04], [0.0, 0.02, 10.62], [-2.14, 3.71, 10.63], [0.0, 7.45, 10.66], [2.14, 3.71, 10.63], [2.17, 1.23, 11.51], [-0.0, 4.98, 11.51], [6.44, 1.23, 11.51], [4.3, 4.97, 11.52], [2.15, 1.24, 14.15], [0.0, 4.97, 14.15], [6.46, 1.24, 14.15], [4.3, 4.97, 14.15], [4.3, 2.49, 15.03], [2.15, 6.21, 15.03], [0.0, 2.49, 15.03], [-2.15, 6.21, 15.03], [4.3, 2.49, 17.66], [2.15, 6.21, 17.66], [0.0, 2.49, 17.66], [-2.15, 6.21, 17.66], [-2.15, 3.73, 18.54], [4.3, 7.46, 18.54], [2.15, 3.73, 18.54], [0.0, 7.46, 18.54], [-2.15, 3.73, 21.18], [4.3, 7.46, 21.18], [2.15, 3.73, 21.18], [0.0, 7.46, 21.18], [0.0, 4.97, 22.06], [2.15, 1.24, 22.06], [4.3, 4.97, 22.06], [6.46, 1.24, 22.06], [0.0, 4.97, 24.69], [2.15, 1.24, 24.69], [4.3, 4.97, 24.69], [6.46, 1.24, 24.69], [2.15, 6.21, 25.58], [4.31, 2.49, 25.57], [-2.15, 6.21, 25.57], [-0.0, 2.49, 25.57], [2.16, 6.21, 28.24], [4.34, 2.5, 28.19], [-2.15, 6.18, 28.19], [-0.06, 2.52, 28.2], [0.02, 0.02, 29.07], [6.44, 3.74, 29.25], [4.29, 0.01, 29.06], [2.15, 3.7, 29.07], [2.17, 1.24, 30.88], [-0.04, 2.51, 44.35], [-2.19, 3.75, 43.12], [-0.03, 5.0, 41.67], [-2.19, 3.75, 40.23], [-0.03, 2.51, 38.82], [-2.19, 3.75, 37.41], [0.03, 4.99, 35.98], [-2.16, 3.74, 34.67], [-0.04, 2.52, 33.26], [-2.17, 3.74, 31.89], [2.12, 6.23, 44.35], [4.27, 0.02, 43.12], [6.42, 1.27, 41.67], [4.27, 0.02, 40.23], [2.12, 6.24, 38.82], [4.27, 0.03, 37.41], [6.46, 1.22, 35.98], [0.05, 7.44, 34.58], [2.16, 6.21, 32.6], [4.23, 0.05, 31.8], [4.27, 2.51, 44.35], [2.12, 3.75, 43.12], [4.27, 5.0, 41.67], [2.12, 3.75, 40.23], [4.27, 2.51, 38.82], [2.12, 3.75, 37.41], [4.28, 4.99, 35.95], [2.15, 3.81, 34.58], [4.32, 2.51, 33.24], [2.14, 3.62, 31.8], [-2.19, 6.23, 44.35], [-0.04, 0.02, 43.12], [2.12, 1.27, 41.67], [-0.03, 0.02, 40.23], [-2.19, 6.24, 38.82], [-0.03, 0.03, 37.41], [2.15, 1.25, 35.88], [4.23, 7.43, 34.58], [-2.16, 6.19, 33.24], [0.09, 0.07, 31.8]], "largest_force_eV_per_A": 0.056}, "notes_on_the_results": {"warnings": ["InAs's bare levels, and so the dipole, are those of its partly filled plane, and may be far from a real surface's. So may the line-up, where the crystals hardly bond.", "The Fermi level has reached r²SCAN's own conduction band, whose carriers hold it back, so the barriers are less sure. The edges are read just behind the relaxed atoms.", "The joined cell has rearranged, moving an atom of As in InAs by 2.6 Å, and another search could end elsewhere.", "Alone, the slab of InAs has rearranged, moving an atom of As by 2.6 Å. Its bare levels are that slab's, and the work is measured against it.", "Alone, the slab of AuSn has rearranged, moving an atom of Au by 2.9 Å. Its bare levels are that slab's, and the work is measured against it.", "The joined cell is the search's own, and wasn't started again from the lower bare film, so it may not be the lowest. A lower one would have a higher work, and could have another line-up and dipole.", "The comparison with measurements had each search's own bare slabs and joined cell, so it doesn't test a work that is found this way.", "The comparison with measurements had no search of the whole zone, and took every spin–orbit shift from r²SCAN, so it doesn't test how the edges of InAs are found here."]}, "run_times": ["structure search with the learned potential PET-MAD and D3 (96 atoms): 335 s on 16 vCPUs (AMD EPYC).", "r²SCAN+rVV10 potentials and edges of a bulk crystal in our DFT code (2 atoms): 4 s on 16 vCPUs (AMD EPYC).", "HSE06 band edges of a bulk crystal in our DFT code (2 atoms): 6 s on 16 vCPUs (AMD EPYC).", "r²SCAN+rVV10 relaxation of a slab in our DFT code, 7 runs (40 to 96 atoms): 44 to 262 s each on 16 vCPUs (AMD EPYC).", "r²SCAN+rVV10 single point of a slab in our DFT code, 7 runs (40 to 96 atoms): 32 to 347 s each on 16 vCPUs (AMD EPYC, Intel Xeon).", "r²SCAN+rVV10 relaxation of the film that starts from the table's slab in our DFT code (40 atoms): 104 s on 16 vCPUs (Intel Xeon).", "r²SCAN+rVV10 single point of the film that starts from the table's slab in our DFT code (40 atoms): 96 s on 16 vCPUs (Intel Xeon).", "HSE06 band edges of InAs, at listed points and over the zone, in our DFT code (2 atoms): 9 s on 16 vCPUs (AMD EPYC).", "HSE06 band edges of InAs over the zone, without and with spin–orbit coupling, each started from r²SCAN, in our DFT code (2 atoms): 99 s on 16 vCPUs (Intel Xeon)."]}